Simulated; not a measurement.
{"material": "R-3m B₆As(10-11) on F-43m GaN(110)", "family": "junctions of semiconductors and insulators", "design": {"substrate": "GaN F-43m", "film": "B6As", "fit": 1}, "method": "One abrupt interface between two stoichiometric slabs in vacuum, at 0 K, with the film strained to the substrate. Indices are on the axes of each space group's standard setting. Each crystal was relaxed beforehand in r²SCAN+rVV10 in VASP. The learned potential PET-MAD ranked its faces and endings, and with D3 chose the arrangement, and but for magnetic metals and some other magnets set the film's thinning and inner displacements and each slab's far face, which DFT holds as they are. r²SCAN+rVV10 in our DFT code (PAW, 480 eV, dipole correction) relaxed up to 6 Å on each side of the interface, and the same atoms of each slab alone, for up to three pairs of endings. The values are those of the pair with the highest work of separation less the cost of its two cuts, which is the potential's less what the bare slabs gain in DFT. Band edges are those of the unstrained bulk crystals in HSE06, plus any spin–orbit shift from r²SCAN in VASP, lined up by the atoms' potentials in each slab's middle, and followed to the interface along any field there.", "check_against_measurements": {"summary": "The valence offsets were compared with published measurements on 103 pairs, whatever face was measured, and the conduction offsets on 40, many of them derived from measured gaps. They were 0.91 and 0.93 eV off (root mean square). Half of the valence offsets were within 0.38 eV, but 19 missed by over 1 eV, and the worst by 3.9 eV. Sorted afterwards, those with a face that is said to be made neutral by a partly filled plane, or with a warning of a field, did no better than predicting no change, and those with a gap of over 6 eV were about 1.2 eV off. The work and the dipole are unchecked. About a fifth of the library was added after this comparison: most of its magnets, ordered alloys and semimetals, every crystal of over 24 atoms, and those with Pr, Nd or a noble gas.", "properties": {"valence offset": {"bar": "missed, with a mean error in a change of 0.92 eV, against a bar of 0.35 and 1.76 for predicting no change", "least_change_taken_as_resolved": "0.95 eV"}, "conduction offset": {"bar": "missed, with a mean error in a change of 0.70 eV, against a bar of 0.35 and 1.42 for predicting no change", "least_change_taken_as_resolved": "0.95 eV"}}}, "known_limit": "Our DFT code often warns that a k-mesh, which is shifted off Γ, lacks the crystal's symmetry. For 107 bulk crystals with that warning, the HSE06 gaps were within 0.1 eV of VASP's. Its effect on the slabs is untested.", "warnings": ["Nothing tests how far the two crystals would react in time, or whether this interface could be grown. Other faces, endings or oxygen contents can give very different values."], "caution": "Some of these results are doubtful; see the notes after them.", "substrate": {"formula": "GaN", "space_group": "F-43m", "lattice_lengths_A": [4.497, 4.497, 4.497], "face": "(110)", "cells_in_the_ending": 1, "outer_planes_before_relaxing": "GaN, GaN at 1.6 Å", "on_the_relaxed_bare_face": "each element's outermost atom lies at a depth of 0.0 Å for N and 0.2 Å for Ga", "hse06_gap_eV": 3.0, "r2scan_rvv10_gap_without_spin_orbit_coupling_eV": 2.14, "spin_orbit_coupling_included": true, "bare_ionisation_energy_eV": 6.67, "bare_electron_affinity_eV": 3.66}, "film": {"formula": "B6As", "space_group": "R-3m", "lattice_lengths_A": [6.13, 6.13, 11.879], "face": "(10-11)", "cells_in_the_ending": 1, "outer_planes_before_relaxing": "As, B₂ at 0.5 Å, B₂ at 1.1 Å, B₄ at 1.9 Å", "on_the_relaxed_bare_face": "each element's outermost atom lies at a depth of 0.0 Å for As and 0.9 Å for B", "note": "The lattice lengths are the unstrained crystal's, and the bare levels the strained film's.", "hse06_gap_eV": 3.39, "r2scan_rvv10_gap_without_spin_orbit_coupling_eV": 2.84, "spin_orbit_coupling_included": true, "bare_ionisation_energy_eV": 7.68, "bare_electron_affinity_eV": 4.28}, "fit": "1 cell of B₆As(10-11) on 2 of GaN(110), with [01-1-1] along [1-1-2], in 28.6 Å² and 104 atoms; the film is strained by +3.7% and +3.7% in the plane and −1.5% along its normal", "values": {"valence_offset_eV": 0.27, "conduction_offset_eV": 0.66, "work_of_separation_J_per_m2": 3.53, "shortest_distance_across_A": 1.55, "interface_dipole_eV": 1.28, "alignment": "staggered (type II), with the lower conduction edge in GaN and the higher valence edge in B₆As"}, "standard_errors": {}, "definitions": {"valence_offset_eV": "The film's valence edge less the substrate's.", "conduction_offset_eV": "The film's conduction edge less the substrate's.", "work_of_separation_J_per_m2": "The energy to part the interface into two relaxed slabs, with the film still strained.", "shortest_distance_across_A": "The shortest distance between an atom of the substrate and one of the film.", "interface_dipole_eV": "How far joining raises the film's levels against the substrate's, from where a common vacuum level puts them."}, "search": ["the learned potential PET-MAD, with D3's dispersion, relaxed 32 placings, and has a work of separation of 3.45 J/m² for this one", "GaN ends, before relaxing and in one cell of its face, in GaN, GaN at 1.6 Å", "B₆As ends, before relaxing and in one cell of its face, in As, B₂ at 0.5 Å, B₂ at 1.1 Å, B₄ at 1.9 Å"], "other_endings": [], "bonding": "shortest distance across 1.55 Å (B–N, the film's atom first); contacts within 1.17 times their covalent radii and 0.7 Å of both atoms' shortest: B–N 3.5 per nm² at 1.55 Å, As–N 3.5 per nm² at 1.92 Å, B–Ga 3.5 per nm² at 2.19 Å", "structure": {"cell_A": [[3.18, 4.497, 0.0], [-3.18, 4.497, 0.0], [0.0, 0.0, 50.4]], "symbols": "Ga N Ga N Ga N Ga N Ga N Ga N Ga N Ga N Ga N Ga N Ga N Ga N Ga N Ga N Ga N Ga N Ga N Ga N Ga N Ga N Ga N Ga N Ga N Ga N As B B B B B B B B B B B B As As B B B B B B B B B B B B As As B B B B B B B B B B B B As As B B B B B B B B B B B B As", "substrate_atoms": 48, "positions_from_the_learned_potential_A": [[1.59, 2.47, 6.93], [0.0, 7.86, 6.7], [0.0, 0.02, 8.26], [-1.59, 5.61, 8.3], [1.59, 2.26, 9.91], [0.0, 3.38, 9.89], [0.0, 0.0, 11.48], [-1.59, 5.62, 11.48], [1.59, 2.25, 13.07], [0.0, 3.37, 13.07], [-0.0, 4.5, 14.66], [-1.59, 5.62, 14.66], [1.59, 2.25, 16.25], [-0.0, 7.87, 16.25], [0.0, 0.0, 17.84], [-1.59, 5.62, 17.84], [-1.59, 6.74, 19.44], [0.0, 3.37, 19.43], [3.16, 4.5, 20.97], [-1.59, 5.6, 21.05], [-1.6, 6.7, 22.67], [0.02, 3.37, 22.6], [0.02, 8.94, 24.12], [-1.57, 5.53, 24.29], [-1.59, 2.47, 6.93], [0.0, 3.36, 6.7], [0.0, 4.51, 8.26], [1.59, 5.61, 8.3], [-1.59, 2.26, 9.91], [0.0, 7.88, 9.89], [0.0, 4.5, 11.48], [1.59, 5.62, 11.48], [1.59, 6.74, 13.07], [0.0, 7.87, 13.07], [3.18, 4.5, 14.66], [1.59, 5.62, 14.66], [-1.59, 2.25, 16.25], [-0.0, 3.37, 16.25], [0.0, 4.5, 17.84], [1.59, 5.62, 17.84], [-1.59, 2.26, 19.39], [-0.01, 7.86, 19.42], [0.01, 4.5, 21.02], [1.59, 5.63, 20.97], [-1.58, 2.3, 22.49], [-0.04, 7.85, 22.55], [0.17, 4.37, 24.29], [1.61, 5.69, 24.06], [1.27, 4.54, 43.7], [-1.91, 5.46, 42.86], [-1.91, 3.81, 42.81], [-0.41, 4.62, 42.48], [2.95, 4.62, 42.48], [0.21, 1.69, 41.62], [-0.85, 6.19, 41.62], [-0.91, 3.08, 41.54], [0.27, 7.58, 41.55], [3.02, 4.64, 40.72], [-0.48, 4.64, 40.72], [-1.91, 5.58, 40.26], [-1.91, 3.78, 40.05], [1.27, 4.59, 39.68], [1.27, 2.37, 38.7], [-1.91, 3.21, 38.38], [1.27, 5.88, 38.15], [-0.51, 2.34, 37.68], [-0.13, 6.82, 37.68], [0.29, 8.4, 36.88], [-0.93, 3.91, 36.88], [2.25, 5.31, 36.75], [0.29, 5.3, 36.75], [-0.13, 6.87, 35.95], [-0.51, 2.39, 35.95], [-1.91, 3.34, 35.49], [1.27, 6.0, 35.26], [1.27, 2.34, 34.93], [-1.91, 4.62, 33.93], [1.27, 5.46, 33.6], [1.27, 3.62, 33.37], [2.67, 4.59, 32.91], [-0.13, 4.57, 32.91], [0.29, 6.15, 32.11], [-0.93, 1.66, 32.11], [-0.93, 7.55, 31.97], [0.29, 3.05, 31.97], [-0.13, 4.62, 31.17], [2.67, 4.63, 31.18], [1.27, 5.58, 30.71], [1.27, 3.75, 30.48], [-1.91, 4.59, 30.17], [1.27, 6.87, 29.16], [1.27, 3.2, 28.83], [-1.91, 5.87, 28.6], [-0.5, 6.83, 28.14], [-0.14, 2.32, 28.15], [0.3, 3.89, 27.34], [2.24, 3.9, 27.3], [-0.92, 5.3, 27.23], [0.28, 0.79, 27.21], [-0.14, 2.35, 26.44], [-0.48, 6.86, 26.43], [1.21, 3.33, 25.89], [-1.82, 6.04, 25.71], [1.29, 7.02, 25.4]], "relaxed_positions_A": [[1.59, 2.47, 6.93], [0.0, 7.86, 6.7], [0.0, 0.02, 8.26], [-1.59, 5.61, 8.3], [1.59, 2.26, 9.91], [0.0, 3.38, 9.89], [0.0, 0.0, 11.48], [-1.59, 5.62, 11.48], [1.59, 2.25, 13.07], [0.0, 3.37, 13.07], [0.0, 4.5, 14.66], [-1.59, 5.62, 14.66], [1.59, 2.25, 16.25], [0.0, 7.87, 16.25], [0.0, 0.0, 17.84], [-1.59, 5.62, 17.84], [-1.59, 6.74, 19.45], [0.01, 3.37, 19.43], [3.17, 4.5, 20.98], [-1.59, 5.6, 21.05], [-1.59, 6.7, 22.69], [0.04, 3.37, 22.59], [0.04, 8.93, 24.14], [-1.56, 5.52, 24.31], [-1.59, 2.47, 6.93], [0.0, 3.36, 6.7], [0.0, 4.51, 8.26], [1.59, 5.61, 8.3], [-1.59, 2.26, 9.91], [0.0, 7.88, 9.89], [0.0, 4.5, 11.48], [1.59, 5.62, 11.48], [1.59, 6.74, 13.07], [0.0, 7.87, 13.07], [3.18, 4.5, 14.66], [1.59, 5.62, 14.66], [-1.59, 2.25, 16.25], [0.0, 3.37, 16.25], [0.0, 4.5, 17.84], [1.59, 5.62, 17.84], [-1.59, 2.26, 19.4], [-0.0, 7.86, 19.41], [0.02, 4.5, 21.02], [1.6, 5.63, 20.97], [-1.57, 2.3, 22.5], [-0.03, 7.85, 22.55], [0.19, 4.37, 24.28], [1.62, 5.69, 24.07], [1.26, 4.56, 43.74], [-1.92, 5.48, 42.9], [-1.92, 3.83, 42.86], [-0.42, 4.64, 42.52], [2.93, 4.64, 42.52], [0.2, 1.71, 41.66], [-0.87, 6.2, 41.66], [-0.93, 3.1, 41.59], [0.26, 7.6, 41.59], [3.0, 4.66, 40.76], [-0.49, 4.66, 40.76], [-1.93, 5.6, 40.31], [-1.93, 3.8, 40.1], [1.25, 4.61, 39.73], [1.25, 2.39, 38.74], [-1.93, 3.23, 38.42], [1.25, 5.89, 38.19], [-0.53, 2.36, 37.73], [-0.15, 6.84, 37.73], [0.27, 8.42, 36.93], [-0.95, 3.93, 36.93], [2.23, 5.33, 36.79], [0.27, 5.32, 36.79], [-0.15, 6.88, 35.99], [-0.52, 2.41, 35.99], [-1.92, 3.36, 35.53], [1.25, 6.02, 35.3], [1.25, 2.36, 34.98], [-1.93, 4.64, 33.97], [1.25, 5.48, 33.65], [1.25, 3.64, 33.41], [2.65, 4.61, 32.95], [-0.15, 4.59, 32.95], [0.27, 6.17, 32.15], [-0.95, 1.68, 32.15], [-0.95, 7.57, 32.02], [0.27, 3.07, 32.02], [-0.15, 4.63, 31.22], [2.66, 4.65, 31.22], [1.26, 5.6, 30.76], [1.25, 3.77, 30.52], [-1.92, 4.6, 30.2], [1.25, 6.88, 29.19], [1.26, 3.21, 28.86], [-1.93, 5.87, 28.63], [-0.51, 6.84, 28.17], [-0.15, 2.33, 28.17], [0.29, 3.9, 27.37], [2.22, 3.91, 27.34], [-0.94, 5.3, 27.26], [0.27, 0.79, 27.23], [-0.14, 2.37, 26.45], [-0.5, 6.87, 26.45], [1.21, 3.33, 25.91], [-1.83, 6.03, 25.74], [1.28, 7.01, 25.42]], "largest_force_eV_per_A": 0.024}, "notes_on_the_results": {"warnings": ["Alone, the slab of B₆As has states deep in its gap, as a face that isn't fully reconstructed does. Its bare levels, the dipole and the work may therefore be far from a real surface's, and so may the line-up where the crystals hardly bond.", "The joined cell has next to no gap in r²SCAN, so the offsets depend on how the states there are filled."]}, "run_times": ["structure search with the learned potential PET-MAD and D3 (104 atoms): 247 s on 16 vCPUs (AMD EPYC).", "r²SCAN+rVV10 potentials and edges of a bulk crystal in our DFT code, 2 runs (2 to 14 atoms): 6 s each on 16 vCPUs (AMD EPYC).", "HSE06 band edges of a bulk crystal in our DFT code, 2 runs (2 to 14 atoms): 4 to 7 s each on 16 vCPUs (AMD EPYC).", "r²SCAN+rVV10 relaxation of a slab in our DFT code, 3 runs (48 to 104 atoms): 71 to 221 s each on 16 vCPUs (AMD EPYC, Intel Xeon).", "r²SCAN+rVV10 single point of a slab in our DFT code, 3 runs (48 to 104 atoms): 18 to 64 s each on 16 vCPUs (Intel Xeon)."]}